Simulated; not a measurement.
{"formula": "SrAg2P4O12", "space_group": "P4/nbm", "property": "core-level binding energy in X-ray photoemission", "of": {"line": "P 2p3/2"}, "method": {"name": "HSE06 without the valence electrons' spin–orbit coupling, with a core electron taken out of one atom in a supercell of 76 atoms, and the valence electrons relaxed (ΔSCF)", "program": "dft", "known_error": "In our tests without moments, this calculation in HSE06 missed 25 measured lines of B to Ti by 0.45 eV on average, mostly on the low side."}, "notes": ["The hole leaves the supercell charged. The DFT code adds 0.73 eV for its periodic images, with the electrons' permittivity of 2.8 that it gives in r²SCAN.", "Counted from the valence band's top, an energy tells as much of that top as of the atom's charge, and a spectrum that is counted from the Fermi level would lie higher.", "The energies are the calculation's own, with no measured line to set their scale. In the supercell, the DFT code's search for a lower state of the electrons was off. Satellites, vibrations and surfaces are left out.", "The remaining notes are on the crystal's structure and ground state.", "r²SCAN puts Cu's and Ag's filled d levels too high, so such a compound's gap is typically 0.8 to 1.5 eV too narrow, and can close."], "structure": {"origin_choice": 2, "cell": {"a": 9.918, "c": 5.122}, "sites": [["Ag", "4e", 0, 0, 0], ["Sr", "2a", 0.25, 0.25, 0], ["P", "8l", 0.5374, 0.25, 0.5], ["O", "8m", 0.1397, 0.8603, 0.3799], ["O", "16n", 0.0378, 0.1929, 0.2744]], "relaxed_in": "r²SCAN", "starting_structure": "a guess, made by putting other elements into another crystal's structure, and relaxing or resizing it with learned potentials"}, "values": {"binding_energy_from_the_valence_band_top_eV": 131.87, "counted_from": "the valence band's top"}, "ground_state": {"method": "r²SCAN", "program": "dft", "energy_above_hull_meV_per_atom": 0, "magnetic_order": "none"}, "notes_on_the_results": {"notes": ["The same calculation in plain r²SCAN gives 134.69 eV. Part of that difference is the core's own, and alike in all of the element's crystals."]}, "run_times": {"this_property": ["HSE06 single point (38 atoms, 8 k-points): 23 s on 16 vCPUs (AMD EPYC).", "r²SCAN DFPT permittivity and Born charges with their ground state (38 atoms, 24 k-points, further k-points of its own for the field's response): 27 s on 16 vCPUs (AMD EPYC).", "pydefect, image-charge correction: 1 s on 4 vCPUs (Intel Xeon).", "HSE06 ΔSCF core-level binding energy from a ground state and a spin-polarised core-hole run (76 atoms, 4 k-points): 26 min on 16 vCPUs (AMD EPYC).", "r²SCAN single point (38 atoms, 8 k-points): 10 s on 4 vCPUs (AMD EPYC).", "r²SCAN ΔSCF core-level binding energy from a ground state and a spin-polarised core-hole run (76 atoms, 4 k-points): 82 s on 16 vCPUs (AMD EPYC).", "Together these used 7.5 vCPU-hours."]}}